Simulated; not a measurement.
{"formula": "Sc3NTe3", "space_group": "P2_1/c", "property": "Bader charges", "method": {"name": "r²SCAN, with Bader's analysis of the density", "program": "our DFT code", "known_error": "In our tests on over 100 crystals, our DFT code's and VASP's mean charges of an element differed by 0.01 e in the median, and by about 0.3 e at most, in perchlorates, where our DFT code's match a calculation with all the electrons."}, "notes": ["Sites are numbered by element in the order of the structure's list, and are given only where an element's atoms differ by 0.05 e or more.", "A Bader charge is not an oxidation state: in a salt it's usually smaller, and in an alloy it also counts how the atoms share the space.", "Our own script averages the atoms' charges, and gives any maximum of the density on a bond between two like atoms of a non-metal or metalloid to those atoms.", "The values leave out spin–orbit coupling.", "The remaining notes are on the crystal's structure and ground state.", "With spin–orbit coupling a gap in r²SCAN is usually too narrow, so it needn't be nearer the real one than the gap without."], "caution": "The crystal's structure or ground state is in some doubt; see the notes after the results.", "structure": {"cell": {"a": 7.679, "b": 11.37, "c": 8.217, "beta": 108.58}, "sites": [["Sc", "4e", 0.0963, 0.0227, 0.3664], ["Sc", "4e", 0.2636, 0.7085, 0.1417], ["Sc", "4e", 0.3378, 0.0836, 0.7915], ["N", "4e", 0.1739, 0.5357, 0.1207], ["Te", "4e", 0.0096, 0.2339, 0.6944], ["Te", "4e", 0.2777, 0.5192, 0.5924], ["Te", "4e", 0.4528, 0.2007, 0.523]], "relaxed_in": "r²SCAN", "starting_structure": "a guess, made by putting other elements into another crystal's structure, and relaxing or resizing it with learned potentials"}, "values": {"mean_charges_e": {"Sc": 1.77, "N": -1.76, "Te": -1.19}, "charges_of_unlike_sites_e": {"Sc1": 1.82, "Sc2": 1.75, "Sc3": 1.74, "Te1": -1.15, "Te2": -1.19, "Te3": -1.22}, "mean_basin_volumes_Å3": {"Sc": 11.4, "N": 16.2, "Te": 39.9}}, "ground_state": {"method": "r²SCAN", "program": "our DFT code", "energy_above_hull_meV_per_atom": 80, "magnetic_order": "none"}, "notes_on_the_results": {"notes": ["The remaining notes are on the crystal's structure and ground state.", "The ground state's band edges weren't searched for again with spin–orbit coupling, so its gap with that may be too wide.", "Without spin–orbit coupling, a narrow gap in r²SCAN of a compound of Sb, Te, Hg or Tl can be too wide as well as too narrow."]}, "run_times": {"this_property": ["Our DFT code, r²SCAN single point with Bader charges (28 atoms, 60 k-points): 27 s on 16 vCPUs (AMD EPYC)."]}}